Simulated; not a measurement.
{"formula": "Ac2AgAu3", "space_group": "Pmm2", "property": "orbital make-up of the electronic states", "method": {"name": "r²SCAN, with Löwdin's projections of the states", "program": "our DFT code", "known_error": "In our tests on 61 crystals, our DFT code and VASP agreed within 0.05 eV on a centre and 1 point on a share nine times in ten, but another choice of orbitals often changes a share by 10 to 60% of itself, and typically moves a centre by 0.1 eV, or by 0.3 for an early metal's d and 0.7 for a metal's p."}, "notes": ["Our DFT code projects the states on free atoms' orbitals, made orthogonal by Löwdin's method, and our own script averages over energy, so counts and shares are approximate.", "A shell's centre is the mean energy of the middle 80% of its filled states, over all its element's atoms, and its marks are the means around their 10% and 90% points. Its count includes its share of the bonds, so a formally empty shell has one too.", "Energies are from the Fermi level, and states are counted down to −12 eV, or −17 for Ac 6d. A shell may have gaps between its marks, so its centre is a mean and needn't be a level. Weight in a distant band can pull a mark far out, and the centre too.", "Densities of states are of both spins, and are converged to about 5%, except beside narrow peaks and in dips. Those at the Fermi level are averaged over about 0.1 eV, so beside a steep edge they take in its tail.", "The rest of the states lies in shells that aren't named, such as most elements' outer s, or in no orbital, as between the atoms. Most metals' empty p shells aren't projected on, so their neighbours' counts and shares take in part of that weight.", "The d shell of Ac is wide enough to take in part of the neighbours' states, so its weight in the filled states and at the Fermi level can be too high.", "The f shell of Ac is empty in the free atom, so its count is mixed in from other states, and its weight in the filled states and at the Fermi level depends much on the projection.", "These states are calculated without spin–orbit coupling, which would split Au 5d."], "values": {"filled_shells": {"Ac 6d": {"electrons_per_atom": 2.2, "centre_eV": -2.83, "lower_mark_eV": -6.1, "upper_mark_eV": -0.2}, "Ac 5f": {"electrons_per_atom": 0.4, "centre_eV": -2.98, "lower_mark_eV": -5.9, "upper_mark_eV": -0.2}, "Ag 4d": {"electrons_per_atom": 9.8, "centre_eV": -5.08, "lower_mark_eV": -6.0, "upper_mark_eV": -3.8}, "Au 5d": {"electrons_per_atom": 9.6, "centre_eV": -4.73, "lower_mark_eV": -5.9, "upper_mark_eV": -3.5}}, "states_at_the_fermi_level_per_eV_per_atom": 0.55, "mean_states_per_eV_per_atom_in_ranges_from_the_fermi_level": {"−1.5 to 0 eV": 0.38, "−0.3 to 0 eV": 0.67, "0 to 0.3 eV": 0.52, "0 to 1.5 eV": 0.73}, "shares_at_the_fermi_level_percent": {"Ac 6d": 55, "Ac 5f": 9, "Au 5d": 5, "Ag 4d": 1, "the rest": 30}, "states_at_the_fermi_level_per_eV_per_atom_of_its_element": {"Ac 6d": 0.92, "Ac 5f": 0.16, "Ag 4d": 0.034, "Au 5d": 0.053}}, "structure": {"cell": {"a": 3.999, "b": 4.798, "c": 8.293}, "sites": [["Ac", "1a", 0, 0, 0], ["Ac", "1b", 0, 0.5, 0.4867], ["Ag", "1c", 0.5, 0, 0.6623], ["Au", "1c", 0.5, 0, 0.3311], ["Au", "1d", 0.5, 0.5, 0.1581], ["Au", "1d", 0.5, 0.5, 0.8217]], "relaxed_in": "r²SCAN", "starting_structure": "a guess, made by putting other elements into another crystal's structure, and relaxing or resizing it with learned potentials"}, "ground_state": {"method": "r²SCAN", "program": "our DFT code", "energy_above_hull_meV_per_atom": 0, "magnetic_order": "none"}, "notes_on_the_results": {"notes": ["Within 1.5 eV of the Fermi level the density of states, per eV and atom and averaged over about 0.1 eV, is highest (1.03) at +1.20 eV. Within 1.5 eV of the Fermi level it is lowest (0.22) at −0.80 eV."]}, "run_times": {"this_property": ["Our DFT code, r²SCAN single point with density of states (6 atoms, 360 k-points, 1,904-point k-mesh for the density of states): 87 s on 16 vCPUs (Intel Xeon)."]}}